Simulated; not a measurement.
{"series": "Pairs of Ga on a site of Mg with a defect on a site of O in rock-salt MgO, at the charge 0", "what_changes": "the partner", "about": "These values are gathered from the members' own records, and the series may have further members that aren't given here. A pair of members is compared in the methods that have both. The methods disagree on it if two put it in opposite orders, each by more than any stated margin, and it's otherwise too close to tell if one is within that margin. Signs are counted likewise. A percentage is null where the mean size is within the margin. Agreement between methods doesn't show that they're right.", "quantities": [{"quantity": "the relaxation volume, in Å³", "methods_and_checks": ["Plane-wave PAW DFT, from supercells' stresses, with each method on its own lattice. Against measurements, and as a share of their mean size, HSE06 missed the volumes of 12 dopants in Si, Ge, GaAs and diamond by 20% on average, the pressure shifts of 16 levels in Si, Ge, GaAs and InP by 19%, and the traceless dipoles of 6 defects in Si and diamond by 26%, with every clear sign right. Most of those levels' shifts are largely the band's own. No other host was checked, and so no oxide or nitride."], "members": [{"member": "F on a site of O", "HSE06": 12.4, "DD-r²SCAN": 11.7, "r²SCAN": 12.1}, {"member": "N on a site of O", "HSE06": 1.8, "DD-r²SCAN": 1.7, "r²SCAN": 1.9}, {"member": "a vacancy of O", "HSE06": 7.1, "DD-r²SCAN": 6.4, "r²SCAN": 6.9}], "agreement": {"margin": 0.7, "all methods": {"on_each_member's_sign": {"agree": 3, "disagree": 0}, "on_each_pair's_order": {"agree": 3, "disagree": 0}}, "DD-r²SCAN against HSE06": {"on_each_member's_sign": {"agree": 3, "disagree": 0}, "on_each_pair's_order": {"agree": 3, "disagree": 0}, "mean_difference": -0.5, "mean_absolute_difference_as_percent_of_the_mean_size": 7.0, "mean_absolute_difference_in_changes_between_members_as_percent_of_their_mean_size": 5.7}, "r²SCAN against HSE06": {"on_each_member's_sign": {"agree": 3, "disagree": 0}, "on_each_pair's_order": {"agree": 3, "disagree": 0}, "mean_difference": -0.133, "mean_absolute_difference_as_percent_of_the_mean_size": 2.8, "mean_absolute_difference_in_changes_between_members_as_percent_of_their_mean_size": 3.8}}}]}